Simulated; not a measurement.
{"formula": "Ba2Ge5N8", "space_group": "Pmn2_1", "property": "effective masses", "method": {"name": "r²SCAN without spin–orbit coupling or phonons, as the bare bands' conductivity masses, averaged over each edge's carriers at 300 K", "program": "The DFT code and BoltzTraP2 26.3.1", "known_error": "In our tests against HSE06 with spin–orbit coupling, r²SCAN's mean masses were 8% off for the electrons of 12 semiconductors and 13% off for the holes of nine, which were mostly too light."}, "notes": ["A carrier's mass is the harmonic mean over directions.", "The distance to the next band is the least at one k-point, among the states within 0.1 eV of the edge.", "Coordinates of k are in the reciprocal axes of the conventional cell.", "The remaining notes are on the crystal's structure and ground state.", "The gap in r²SCAN is typically 20 to 30% too narrow, by our tests."], "values": {"electron_mass_mₑ": 0.29, "electron_masses_by_direction_mₑ": {"along c": 0.26, "along a": 0.27, "along b": 0.39}, "electron_density_of_states_mass_mₑ": 0.29, "effective_density_of_conduction_states_at_300_K_per_cm3": 3.9e+18, "conduction_bottom_at": "Γ", "distance_to_the_next_conduction_band_eV": 0.62, "hole_mass_mₑ": 1.6, "hole_masses_by_direction_mₑ": {"along a": 0.54, "along b": 25, "along c": 44}, "hole_density_of_states_mass_mₑ": 7.0, "effective_density_of_valence_states_at_300_K_per_cm3": 4.7e+20, "valence_top_at": "near k = (0, 0.21, 0)", "distance_to_the_next_valence_band_eV": 0.0}, "structure": {"cell": {"a": 6.069, "b": 7.225, "c": 9.898}, "sites": [["Ba", "2a", 0, 0.1204, 0], ["Ba", "2a", 0, 0.1376, 0.3655], ["Ge", "2a", 0, 0.5821, 0.907], ["Ge", "2a", 0, 0.6001, 0.4687], ["Ge", "2a", 0, 0.9463, 0.6901], ["Ge", "4b", 0.2472, 0.6671, 0.1862], ["N", "2a", 0, 0.4135, 0.5964], ["N", "2a", 0, 0.5679, 0.0975], ["N", "2a", 0, 0.8162, 0.8509], ["N", "2a", 0, 0.8343, 0.5243], ["N", "4b", 0.2464, 0.9156, 0.1975], ["N", "4b", 0.2479, 0.5538, 0.358]], "relaxed_in": "r²SCAN", "starting_structure": "a guess, made by putting other elements into another crystal's structure, and relaxing or resizing it with learned potentials"}, "ground_state": {"method": "r²SCAN", "program": "dft", "energy_above_hull_meV_per_atom": 0, "magnetic_order": "none"}, "notes_on_the_results": {"notes": ["The valence band comes within 0.02 eV of its top at Γ too."]}, "run_times": {"this_property": ["r²SCAN single point with band energies, 6 runs (30 atoms, 24 k-points): from 23 s (bands at 30 k-points) to 92 s (bands at 320 k-points) on 16 vCPUs (AMD EPYC), summing to 7.0 min.", "r²SCAN single point with band energies (30 atoms, 24 k-points, bands at 1 k-point): 28 s on 4 vCPUs (AMD EPYC).", "BoltzTraP2, band interpolation and Boltzmann transport (30 atoms, 6 bands, 638 irreducible k-points): 18 s on 4 vCPUs (AMD EPYC).", "Together these used 1.9 vCPU-hours."]}}